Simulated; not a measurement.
{"reaction": "Rh(MeCp)(chd) + CH3SH → Rh(CH3S)(chd) + MeCpH", "what": "Protolysis in the gas: the CH3S of CH3SH takes the place of MeCp on Rh, and that leaves with its H.", "abbreviations": {"MeCpH": "1-methylcyclopentadiene, C6H8", "MeCp": "methylcyclopentadienyl, C6H7", "chd": "1,3-cyclohexadiene, C6H8"}, "about": "One reaction of two uncharged molecules in the gas. The first is a precursor for atomic layer or chemical vapour deposition, a fragment of one or the product of its earlier exchanges, and the other a co-reactant, etchant, by-product or radical that it may meet. Such reactions run where doses overlap, and are only analogues of those on a surface. The reaction was listed by rule, so the same pair may react faster in another way, and its molecules may never have been made. Each is taken as a monomer, though some, such as BH3 and many of Al's, dimerise. Formulas show which atoms are joined, and no multiple bonds.", "method": {"program": "PySCF 2.15.1, in Gaussian basis sets with density fitting. Elements beyond Kr have scalar-relativistic core potentials, and lighter ones no relativity.", "search": "The learned potential OrbMol-v2 searched each molecule's shapes, conformers and spins. It sought the path from random guesses with the bonds half made, and by drawing the free molecules together, and followed each saddle down on both sides. Isomers of one complex are taken to interconvert freely.", "structures": "The lowest few forms of each molecule and the lowest path's saddles were relaxed in ωB97X-D3(BJ), in def2-TZVP with def2-SVP on C and H. So were that path's intermediates, and the reactants' complex and the deepest one where the potential binds them by over 34 kJ/mol, in one whole spin. That functional also gave the harmonic vibrations (by finite differences), the dipoles, the Mayer bond orders and the Hirshfeld charges, whose free atoms are spherical, spin-restricted Hartree–Fock ones.", "energies": "Single points on those structures in def2-TZVPD, with no counterpoise correction. ωB97M-V is the main method, and each molecule has the spin that is lowest in it. Open shells are unrestricted, and so is a singlet saddle, pair's complex or molecule with a partly filled d shell, where ωB97X-D3(BJ) finds that lower. Those states were tested for stability only in that functional, from which the others start. The d⁰ molecules of Cr, Ru and Os were tested too, unless a doubt says otherwise, but are taken as open shells only where all four functionals prefer that by 8 kJ/mol or more, since exact exchange favours it. Other singlet molecules are restricted and untested. r²SCAN has no exact exchange, and usually puts barriers too low. Spin–orbit coupling is left out, but for the levels of free O, OH and halogen atoms, which are from separate first-order PBE0 runs in our DFT code.", "thermal_terms": "Ideal gases at 1 bar, of rigid rotors with unscaled harmonic vibrations, each in one conformer. The entropy of modes under about 100 cm⁻¹ is damped by Grimme's formula. All the methods share these terms.", "rates": "Transition-state theory from the free reactants over each saddle, with Eckart's tunnelling. That is in series with their meeting, as hard spheres 5 Å across, and with the products' parting, by detailed balance with such a meeting (or for a single product, with its falling apart at kT/h). They're forward rates, in the limit of high pressure, with any complex in a steady state. An error of 10 kJ/mol changes one eightfold at 300 °C. The shared entropies' error can be tenfold too, and isn't in the spread."}, "known_errors": ["Against measurements on small molecules, ωB97M-V missed three of our five marks. Its reaction enthalpies are off by 7 kJ/mol on average (8%) in 27 cases with no transition metal, which passed, and by 20 (24%) in 14 with one, which missed. Its 16 rates of abstraction are off threefold on average, which passed. Its 12 other rates are off twentyfold, and their changes between like cases by 106%, which missed. The worst are its only two of transition metals: Ti(NMe2)4 with NH3 is ten million times too slow, for no known reason, and Fe(CO)4 with H2, which changes spin, 20,000 times too fast. Its 20 activation energies are off by 7 kJ/mol (42%), which missed. In that order CCSD(T), which lacks that Ti case, is off by 6%, 16%, elevenfold, eightfold and 21%. Four more cases have no calculated rate. Nearly all the rates are of silanes and germanes, and none is of Mo, W, Ru, Rh or Ir, nor of an exchange between centres, a silylation, an addition to an oxo or a transfer of O.", "In 47 random cases with a rate, most of them small, a separate search from other random starts gave one over ten times higher in 1 (2%), by 300,000 times, and over ten times lower in 2.", "DFT refines only the potential's lowest saddle for a stage, unless that fails. "], "molecules": {"Rh(MeCp)(chd)": {"spin": "singlet", "reacting_bonds": ["Rh–C 2.20 Å, order 0.40; summed over that group's 5 donor atoms, 1.85"], "charges_e": ["Rh +0.33"], "dipole_D": 0.48, "symmetry_number": 1}, "CH3SH": {"spin": "singlet", "reacting_bonds": ["H–S 1.34 Å, order 0.98"], "dipole_D": 1.59, "symmetry_number": 1}, "Rh(CH3S)(chd)": {"spin": "singlet", "reacting_bonds": ["Rh–S 2.24 Å, order 0.87"], "charges_e": ["Rh +0.25"], "dipole_D": 3.55, "symmetry_number": 1}, "MeCpH": {"spin": "singlet", "reacting_bonds": ["H–C 1.11 Å, order 0.92"], "dipole_D": 0.74, "symmetry_number": 1}}, "reaction_enthalpy_at_298_K_kJ_mol": {"ωB97M-V": 127.0, "PW6B95-D3(BJ)": 121.2, "PBE0-D3(BJ)": 118.6, "r²SCAN-D4": 114.0, "range": "13.0 kJ/mol, 11% of their mean size", "signs": "agree"}, "of_which_zero_point_kJ_mol": 3.1, "reaction_entropy_at_298_K_J_mol_K": 20.0, "ωB97M-V_reaction_free_energy_at_1_bar_kJ_mol": {"100 °C": 119.6, "200 °C": 117.7, "300 °C": 115.8, "400 °C": 114.1}, "paths": [{"whole_spin": "singlet", "tries": 160, "path": "The lowest found. A lower one may exist.", "stages": [{"saddle_between": "the reactants' complex and the products' complex, by descents on the potential, whose saddle is like this one", "imaginary_mode_cm-1": "1026i", "enthalpy_over_the_free_reactants_at_298_K_kJ_mol": {"ωB97M-V": 92.1, "PW6B95-D3(BJ)": 84.8, "PBE0-D3(BJ)": 64.5, "r²SCAN-D4": 53.5, "range": "38.6 kJ/mol, 52% of their mean size", "signs": "agree"}, "of_which_zero_point_kJ_mol": -5.5, "entropy_at_298_K_J_mol_K": -171.1, "parting": ["Rh–C 2.35 Å, order 0.32; summed over that group's 5 donor atoms, 0.70", "H–S 1.66 Å, order 0.46"], "forming": ["Rh–S 2.33 Å, order 0.70", "H–C 1.36 Å, order 0.46"], "charge_on_the_first_reactants_atoms_e": 0.06, "structure_Å": "Rh 0.00 0.00 0.00; C 0.74 2.14 3.23; H 1.19 2.30 4.22; H 1.24 2.82 2.53; H -0.32 2.43 3.29; C 0.89 0.72 2.79; C 2.15 0.04 2.62; H 3.07 0.33 3.14; C 1.85 -1.31 2.19; H 2.58 -2.10 2.02; C 0.48 -1.41 1.97; H -0.06 -2.32 1.70; C -0.12 -0.13 2.34; H -1.19 0.06 2.46; C -1.03 0.71 -1.63; H -0.92 1.75 -1.94; C -1.98 0.32 -0.62; H -2.57 1.08 -0.09; C -1.90 -1.02 -0.18; H -2.46 -1.27 0.73; C -1.63 -2.17 -1.13; H -2.58 -2.56 -1.52; H -1.18 -3.00 -0.55; C -0.69 -1.75 -2.27; H 0.17 -2.44 -2.34; H -1.20 -1.80 -3.25; C -0.17 -0.34 -2.05; H 0.68 -0.05 -2.68; C 3.16 -0.27 -0.90; H 4.14 0.15 -1.13; H 3.28 -1.09 -0.17; H 2.71 -0.68 -1.82; S 2.09 1.01 -0.20; H 2.35 0.60 1.39"}], "lowest_complexes_found": [{"what": "the products' complex", "enthalpy_over_the_free_reactants_at_298_K_kJ_mol": {"ωB97M-V": 30.1, "PW6B95-D3(BJ)": 27.2, "PBE0-D3(BJ)": 18.3, "r²SCAN-D4": 9.6, "range": "20.5 kJ/mol, 96% of their mean size", "signs": "agree"}, "entropy_at_298_K_J_mol_K": -195.0, "parting": ["Rh–C 2.14 Å, order 0.49; summed over that group's 5 donor atoms, 2.07", "H–S 2.55 Å, order 0.00"], "forming": ["Rh–S 2.39 Å, order 0.82", "H–C 1.10 Å, order 0.93"], "charge_on_the_first_reactants_atoms_e": 0.23}]}], "rates": {"°C": [100, 200, 300, 400], "log10_rate_constant_cm3_per_molecule_and_s": {"ωB97M-V": [-28.3, -25.5, -23.6, -22.3], "PW6B95-D3(BJ)": [-27.3, -24.7, -22.9, -21.7], "PBE0-D3(BJ)": [-25.2, -22.5, -21.1, -20.1], "r²SCAN-D4": [-24.5, -21.4, -20.1, -19.3], "range": [3.8, 4.1, 3.5, 3.0]}, "ωB97M-V_log10_chance_per_collision": [-18.9, -16.1, -14.2, -12.9], "ωB97M-V_limited_at_300_°C_by": "a saddle", "ωB97M-V_tunnelling_factor_at_the_highest_saddle": [1.0, 1.0, 1.0, 1.0]}, "doubts": ["Some of these results are doubtful; see the notes after them."], "notes_on_the_results": {"doubts": ["On the potential the singlet saddle's descent towards the reactants stops in a strained form, about 69 kJ/mol over them. The way between the two wasn't sought, so the barrier may be higher."]}, "run_times": ["search over shapes, conformers and spins, with the learned potential OrbMol-v2 (28 atoms): 198 s on 16 vCPUs (AMD EPYC).", "ωB97X-D3(BJ) relaxations and vibrations, and single points in four functionals, in PySCF, 2 runs (20 to 28 atoms): 3,279 to 5,480 s each on 8 vCPUs (AMD EPYC).", "search over shapes, conformers and spins, with the learned potential OrbMol-v2, 3 runs (6 to 20 atoms): 18 to 114 s each on 4 vCPUs (AMD EPYC).", "ωB97X-D3(BJ) relaxations and vibrations, and single points in four functionals, in PySCF, 2 runs (6 to 14 atoms): 39 to 354 s each on 4 vCPUs (AMD EPYC).", "search for a reaction's path, with the learned potential OrbMol-v2, 2 runs (34 atoms): 1,837 to 1,991 s each on 16 vCPUs (AMD EPYC).", "ωB97X-D3(BJ) saddle search and vibrations, and single points in four functionals, in PySCF (34 atoms): 5,325 s on 16 vCPUs (AMD EPYC).", "ωB97X-D3(BJ) relaxation of a complex, its vibrations, and single points in four functionals, in PySCF (34 atoms): 10,375 s on 16 vCPUs (AMD EPYC)."]}